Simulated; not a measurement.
{"formula": "BaNi2Al", "space_group": "Pmmn", "property": "orbital make-up of the electronic states", "method": {"name": "r²SCAN, with Löwdin's projections of the states", "program": "our DFT code", "known_error": "In our tests on 61 crystals, our DFT code and VASP agreed within 0.05 eV on a centre and 1 point on a share nine times in ten, but another choice of orbitals often changes a share by 10 to 60% of itself, and typically moves a centre by 0.1 eV, or by 0.3 for an early metal's d and 0.7 for a metal's p."}, "notes": ["Our DFT code projects the states on free atoms' orbitals, made orthogonal by Löwdin's method, and our own script averages over energy, so counts and shares are approximate.", "A shell's centre is the mean energy of the middle 80% of its filled states, over all its element's atoms, and its marks are the means around their 10% and 90% points. Its count includes its share of the bonds, so a formally empty shell has one too.", "Energies are from the Fermi level, and states are counted down to −12 eV, or −17 for Ba 5p and Al 3p. A shell may have gaps between its marks, so its centre is a mean and needn't be a level. Weight in a distant band can pull a mark far out, and the centre too.", "Densities of states are of both spins, and are converged to about 5%, except beside narrow peaks and in dips. Those at the Fermi level are averaged over about 0.1 eV, so beside a steep edge they take in its tail.", "The rest of the states lies in shells that aren't named, such as most elements' outer s, or in no orbital, as between the atoms. Most metals' empty p shells aren't projected on, so their neighbours' counts and shares take in part of that weight.", "The empty d shell of Ba is projected on for the shares, and not for the counts.", "The d shell of Ba is wide enough to take in part of the neighbours' states, so its weight at the Fermi level can be too high.", "These states are calculated without spin–orbit coupling, which would split Ba 5p."], "structure": {"origin_choice": 2, "cell": {"a": 4.172, "b": 6.79, "c": 6.01}, "sites": [["Ba", "2a", 0.25, 0.25, 0.1239], ["Ni", "4e", 0.25, 0.0683, 0.5885], ["Al", "2b", 0.25, 0.75, 0.4008]], "relaxed_in": "r²SCAN", "starting_structure": "a guess, made by putting other elements into a known structure and scaling its cell"}, "values": {"filled_shells": {"Ba 5p": {"electrons_per_atom": 6.0, "centre_eV": -13.75, "lower_mark_eV": -14.0, "upper_mark_eV": -13.4}, "Ni 3d": {"electrons_per_atom": 9.0, "centre_eV": -1.61, "lower_mark_eV": -2.8, "upper_mark_eV": -0.6}, "Al 3p": {"electrons_per_atom": 2.7, "centre_eV": -2.53, "lower_mark_eV": -5.4, "upper_mark_eV": -0.4}}, "states_at_the_fermi_level_per_eV_per_atom": 0.43, "mean_states_per_eV_per_atom_in_ranges_from_the_fermi_level": {"−1.5 to 0 eV": 1.7, "−0.3 to 0 eV": 0.59, "0 to 0.3 eV": 0.42, "0 to 1.5 eV": 0.66}, "shares_at_the_fermi_level_percent": {"Ni 3d": 42, "Al 3p": 26, "Ba 5d": 17, "the rest": 15}, "states_at_the_fermi_level_per_eV_per_atom_of_its_element": {"Ba 5d": 0.29, "Ni 3d": 0.37, "Al 3p": 0.46}}, "ground_state": {"method": "r²SCAN", "program": "our DFT code", "energy_above_hull_meV_per_atom": 106, "magnetic_order": "none"}, "notes_on_the_results": {"notes": ["Within 1.5 eV of the Fermi level the density of states, per eV and atom and averaged over about 0.1 eV, is highest (3.14) at −1.25 eV. It stays above half of that from −1.63 to −1.02 eV, which reaches beyond those 1.5 eV. Within 1.5 eV of the Fermi level it is lowest (0.41) at +0.10 eV."]}, "run_times": {"this_property": ["Our DFT code, r²SCAN single point with density of states, 2 runs (8 atoms, 324 k-points, 1,760-point k-mesh for the density of states): 23 to 25 s each on 16 vCPUs (AMD EPYC).", "Of these, the runs added for the analysis of the shells (methods run: r²SCAN) used 6.7 vCPU-minutes.", "Of these, the runs added for the analysis of the Fermi level (methods run: r²SCAN) used 6.1 vCPU-minutes.", "A calculation may also rest on runs that weren't added for it."]}}